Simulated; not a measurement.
{"series": "Paramagnetic pairs with Ge on a site of C in diamond, at the charge +1", "what_changes": "its partner (a small v is a vacancy)", "about": "These values are gathered from the members' own records, and the series may have further members that aren't given here. A pair of members is compared in the methods that have both. The methods disagree on it if two put it in opposite orders, each by more than any stated margin, and it's otherwise too close to tell if one is within that margin. Signs are counted likewise. A percentage is null where the mean size is within the margin. Agreement between methods doesn't show that they're right.", "quantities": [{"quantity": "the principal hyperfine coupling of ¹³C, for the shell and along the axis where it's largest in HSE06, in MHz", "methods_and_checks": ["These are calculated by DFT in VASP, in HSE06, a dielectric-dependent PBE0, r²SCAN and PBEsol, all at HSE06's static structure, with no spin–orbit coupling. Even in the hybrids, a small isotropic part can be off by tens of per cent or more for that reason, as each record's tests on radicals show. Each cell has one k-point. For the same spin density a coupling goes as 1/S. Against measured couplings, HSE06's median error in size was 7% for nuclei other than transition-metal guests' own, which passed our check, and 39% for those, which missed it: d³ and d⁵ ions were too small, and the d⁷ and d⁸ ions of Co, Ni and Cu too large."], "members": [{"member": "C_i, S = 1/2", "HSE06": 234.0, "DD-PBE0": 208.0, "r²SCAN": 263.0, "PBEsol": 135.0}, {"member": "Mg_C, S = 1/2", "HSE06": 153.0, "DD-PBE0": 138.0, "r²SCAN": 144.0, "PBEsol": 96.0}, {"member": "O_C, S = 1/2", "HSE06": 293.0, "DD-PBE0": 279.0, "r²SCAN": 346.0, "PBEsol": 230.0}, {"member": "v_C, S = 1/2", "note": "its own record has a further note. In like centres the energy changes little in HSE06 as the spin is shared otherwise among their atoms, so this one may share it otherwise, or show an average."}]}]}